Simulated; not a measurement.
{"material": "Pmc2₁ InGaN₂(010) [wurtzite (10-10)] on P3₂21 SiO₂(10-10)", "family": "junctions of semiconductors and insulators", "design": {"substrate": "SiO2", "film": "InGaN2", "fit": 1}, "method": "One abrupt interface between two stoichiometric slabs in vacuum, at 0 K, with the film strained to the substrate. Indices are on the axes of each space group's standard setting. Each crystal was relaxed beforehand in r²SCAN+rVV10 in VASP. The learned potential PET-MAD ranked its faces and endings, and with D3 chose the arrangement, and but for magnetic metals and some other magnets set the film's thinning and inner displacements and each slab's far face, which DFT holds as they are. r²SCAN+rVV10 in our DFT code (PAW, 480 eV, dipole correction) relaxed up to 6 Å on each side of the interface, and the same atoms of each slab alone, for up to three pairs of endings. The values are those of the pair with the highest work of separation less the cost of its two cuts, which is the potential's less what the bare slabs gain in DFT. That pair's bare substrate is then looked up in a table, made once beforehand, of the slabs that this library's calculations relaxed for the same cut of that face. The lowest in the same cell and on the same k-mesh is taken, unless one on another mesh, or in a smaller cell that tiles this one, is clearly lower. Any with more paired anions is passed over. The table's slab is run as it stands, in this cell and on this k-mesh, and here it's 0.68 J/m² lower than the search's own. So the work of separation, the substrate's bare levels and the dipole are that slab's. The bare film is the search's own, and may not be its lowest. The field that carries the joined cell's band edges to the interface is still fitted with the search's own slab. Band edges are those of the unstrained bulk crystals in HSE06, plus any spin–orbit shift, lined up by the atoms' potentials in each slab's middle, and followed to the interface along any field there. The spin–orbit shifts of InGaN₂ are from r²SCAN in VASP.", "check_against_measurements": {"summary": "The valence offsets were compared with published measurements on 103 pairs, whatever face was measured, and the conduction offsets on 40, many of them derived from measured gaps. They were 0.91 and 0.93 eV off (root mean square). Half of the valence offsets were within 0.38 eV, but 19 missed by over 1 eV, and the worst by 3.9 eV. Sorted afterwards, those with a face that is said to be made neutral by a partly filled plane, or with a warning of a field, did no better than predicting no change, and those with a gap of over 6 eV were about 1.2 eV off. The work and the dipole are unchecked. About a fifth of the library was added after this comparison: most of its magnets, ordered alloys and semimetals, every crystal of over 24 atoms, and those with Pr, Nd or a noble gas.", "properties": {"valence offset": {"bar": "missed, with a mean error in a change of 0.92 eV, against a bar of 0.35 and 1.76 for predicting no change", "least_change_taken_as_resolved": "0.95 eV"}, "conduction offset": {"bar": "missed, with a mean error in a change of 0.70 eV, against a bar of 0.35 and 1.42 for predicting no change", "least_change_taken_as_resolved": "0.95 eV"}}}, "warnings": ["Under this face, InGaN₂'s ordered cell has planes with unlike shares of In and Ga, where a random alloy's are alike. So its bare levels and the values belong to this ordering and ending, and needn't be the alloy's.", "InGaN₂ is a small ordered cell, which stands for a crystal whose mixed atoms are usually disordered. Its gap and band edges may differ from a random one's by a few tenths of an eV.", "Nothing tests how far the two crystals would react in time, or whether this interface could be grown. Other faces, endings or oxygen contents can give very different values."], "caution": "Some of these results are doubtful; see the notes after them.", "substrate": {"formula": "SiO2", "space_group": "P3_221", "lattice_lengths_A": [4.874, 4.874, 5.383], "face": "(10-10)", "cells_in_the_ending": 1, "outer_planes_before_relaxing": "O, SiO at 0.7 Å, SiO at 1.2 Å, O at 1.9 Å", "on_the_relaxed_bare_face": "each element's outermost atom lies at a depth of 0.0 Å for O and 0.6 Å for Si", "hse06_gap_eV": 7.86, "r2scan_rvv10_gap_without_spin_orbit_coupling_eV": 6.59, "spin_orbit_coupling_included": false, "bare_ionisation_energy_eV": 9.02, "bare_electron_affinity_eV": 1.15}, "film": {"formula": "InGaN2", "space_group": "Pmc2_1", "lattice_lengths_A": [3.341, 5.848, 5.45], "face": "(010)", "cells_in_the_ending": 1, "outer_planes_before_relaxing": "InN, GaN at 1.0 Å, GaN at 2.8 Å", "on_the_relaxed_bare_face": "each element's outermost atom lies at a depth of 0.0 Å for N, 0.2 Å for In and 0.9 Å for Ga", "note": "The lattice lengths are the unstrained crystal's, and the bare levels the strained film's.", "hse06_gap_eV": 1.59, "r2scan_rvv10_gap_without_spin_orbit_coupling_eV": 0.82, "spin_orbit_coupling_included": true, "bare_ionisation_energy_eV": 5.79, "bare_electron_affinity_eV": 4.2}, "fit": "3 cells of InGaN₂(010) on 2 of SiO₂(10-10), with [001] along [0001], in 52.5 Å² and 186 atoms; the film is strained by −1.2% and −2.8% in the plane and +1.6% along its normal", "values": {"valence_offset_eV": 2.76, "conduction_offset_eV": -3.51, "work_of_separation_J_per_m2": 2.42, "shortest_distance_across_A": 1.76, "interface_dipole_eV": -0.46, "alignment": "straddling (type I), with the lower conduction edge in InGaN₂ and the higher valence edge in InGaN₂"}, "standard_errors": {}, "definitions": {"valence_offset_eV": "The film's valence edge less the substrate's.", "conduction_offset_eV": "The film's conduction edge less the substrate's.", "work_of_separation_J_per_m2": "The energy to part the interface into two relaxed slabs, with the film still strained.", "shortest_distance_across_A": "The shortest distance between an atom of the substrate and one of the film.", "interface_dipole_eV": "How far joining raises the film's levels against the substrate's, from where a common vacuum level puts them."}, "search": ["the learned potential PET-MAD, with D3's dispersion, relaxed 64 placings of 4 pairs of endings, and has a work of separation of 3.04 J/m² for this one, against its own bare slabs", "SiO₂ ends, before relaxing and in one cell of its face, in O, SiO at 0.7 Å, SiO at 1.2 Å, O at 1.9 Å", "InGaN₂ ends, before relaxing and in one cell of its face, in InN, GaN at 1.0 Å, GaN at 2.8 Å", "InGaN₂'s indices are on its ordered cell's axes, and its (010) is the (10-10) face of its parent wurtzite"], "other_endings": ["with InGaN₂ ending in GaN, InN at 1.0 Å, the search's own cells rank 0.10 J/m² behind in the same DFT, and that pair was taken no further", "with SiO₂ ending in O, Si at 0.6 Å, O at 1.1 Å, O at 1.7 Å, the search's own cells rank 0.24 J/m² behind in the same DFT, and that pair was taken no further"], "bonding": "shortest distance across 1.76 Å (N–Si, the film's atom first); contacts within 1.17 times their covalent radii and 0.7 Å of both atoms' shortest: N–Si 3.8 per nm² at 1.76–1.78 Å, In–O 5.7 per nm² at 2.03–2.42 Å", "structure": {"cell_A": [[0.0, 5.383, 0.0], [-9.748, 0.0, 0.0], [0.0, 0.0, 57.6]], "symbols": "O Si O O O Si Si O O O Si O O O Si Si O O O Si O O O Si Si O O O Si O O O Si Si O O O Si O O O Si Si O O O Si O O O Si Si O O O Si O O O Si Si O O O Si O O O Si Si O O O Si O O O Si Si O O O Si O O O Si Si O O In N Ga N N Ga N In In N Ga N N Ga N In In N Ga N N Ga N In In N Ga N N Ga N In In N Ga N N Ga N In In N Ga N N Ga N In In N Ga N N Ga N In In N Ga N N Ga N In In N Ga N N Ga N In In N Ga N N Ga N In In N Ga N N Ga N In In N Ga N N Ga N In", "substrate_atoms": 90, "positions_from_the_learned_potential_A": [[-0.4, 4.51, 6.83], [-4.91, 3.75, 8.08], [-0.74, 2.42, 8.62], [-3.8, 4.2, 9.18], [-2.75, 1.18, 9.77], [-1.28, 1.79, 10.01], [-3.71, 5.38, 10.29], [-0.32, 0.6, 10.52], [-1.31, 2.97, 11.12], [-3.18, 4.76, 11.67], [-2.26, 3.58, 12.28], [-3.2, 2.4, 12.84], [-1.33, 4.19, 13.44], [-0.35, 1.19, 14.01], [-3.74, 1.79, 14.24], [-1.31, 0.0, 14.54], [-2.78, 0.6, 14.76], [-3.77, 2.98, 15.33], [-0.76, 4.78, 15.93], [-4.7, 3.59, 16.5], [-0.76, 2.4, 17.07], [-3.77, 4.19, 17.66], [-2.78, 1.19, 18.23], [-1.31, 1.79, 18.46], [-3.74, 0.0, 18.76], [-0.35, 0.6, 18.98], [-1.33, 2.98, 19.55], [-3.2, 4.78, 20.15], [-2.26, 3.59, 20.72], [-3.2, 2.4, 21.29], [-1.33, 4.19, 21.88], [-0.35, 1.19, 22.45], [-3.74, 1.79, 22.68], [-1.32, 0.02, 22.94], [-2.8, 0.58, 23.16], [-3.82, 2.89, 23.88], [-0.73, 4.83, 24.32], [-4.9, 3.41, 24.99], [-1.08, 2.26, 24.97], [-4.2, 3.87, 26.41], [-2.41, 0.38, 26.33], [-1.36, 1.59, 26.41], [-3.61, 5.16, 27.24], [-9.65, 1.06, 26.99], [-1.72, 2.73, 27.45], [-5.28, 4.51, 6.83], [-0.03, 3.75, 8.08], [-5.61, 2.42, 8.62], [-8.67, 4.2, 9.18], [-7.62, 1.18, 9.77], [-6.15, 1.79, 10.01], [-8.59, 5.38, 10.29], [-5.19, 0.6, 10.52], [-6.19, 2.97, 11.12], [-8.05, 4.76, 11.67], [-7.13, 3.58, 12.28], [-8.07, 2.4, 12.84], [-6.2, 4.19, 13.44], [-5.22, 1.19, 14.01], [-8.62, 1.79, 14.24], [-6.18, 0.0, 14.54], [-7.66, 0.6, 14.76], [-8.64, 2.98, 15.33], [-5.64, 4.78, 15.93], [-9.57, 3.59, 16.5], [-5.64, 2.4, 17.07], [-8.64, 4.19, 17.66], [-7.66, 1.19, 18.23], [-6.18, 1.79, 18.46], [-8.62, 0.0, 18.76], [-5.22, 0.6, 18.98], [-6.2, 2.98, 19.55], [-8.07, 4.78, 20.15], [-7.14, 3.59, 20.72], [-8.07, 2.4, 21.29], [-6.2, 4.19, 21.88], [-5.22, 1.19, 22.45], [-8.62, 1.79, 22.68], [-6.17, 5.37, 22.99], [-7.65, 0.6, 23.21], [-8.64, 2.98, 23.79], [-5.63, 4.71, 24.37], [-0.02, 3.48, 24.82], [-5.92, 2.17, 25.31], [-9.2, 3.83, 26.29], [-7.26, 0.06, 26.59], [-6.28, 1.35, 26.68], [-8.74, 5.09, 27.2], [-4.78, 0.94, 27.27], [-7.09, 2.37, 27.63], [-9.31, 0.15, 50.53], [-9.31, 2.17, 50.77], [-1.18, 2.65, 49.86], [-1.19, 4.56, 49.64], [-1.19, 1.88, 48.02], [-1.19, 5.35, 47.83], [-9.31, 4.78, 46.93], [-9.31, 2.62, 46.89], [-9.31, 5.33, 44.85], [-9.31, 2.1, 44.79], [-1.19, 2.65, 43.84], [-1.19, 4.57, 43.72], [-1.19, 1.88, 42.06], [-1.19, 5.34, 41.95], [-9.31, 4.79, 40.99], [-9.31, 2.64, 40.93], [-9.31, 5.33, 38.91], [-9.31, 2.1, 38.85], [-1.19, 2.65, 37.89], [-1.19, 4.57, 37.78], [-1.19, 1.88, 36.12], [-1.19, 5.34, 36.0], [-9.31, 4.79, 35.05], [-9.31, 2.64, 34.99], [-9.37, 5.31, 32.94], [-9.36, 2.08, 32.95], [-1.15, 2.61, 31.89], [-1.19, 4.54, 31.63], [-1.12, 1.84, 30.11], [-1.17, 5.33, 29.84], [-9.12, 4.72, 28.88], [-9.22, 2.53, 28.86], [-2.81, 0.15, 50.53], [-2.81, 2.17, 50.77], [-4.43, 2.65, 49.86], [-4.44, 4.56, 49.64], [-4.44, 1.88, 48.02], [-4.43, 5.35, 47.83], [-2.81, 4.78, 46.93], [-2.81, 2.62, 46.89], [-2.81, 5.33, 44.85], [-2.81, 2.1, 44.79], [-4.44, 2.65, 43.84], [-4.44, 4.57, 43.72], [-4.44, 1.88, 42.06], [-4.44, 5.34, 41.95], [-2.81, 4.79, 40.99], [-2.81, 2.64, 40.93], [-2.81, 5.33, 38.91], [-2.81, 2.1, 38.85], [-4.44, 2.65, 37.89], [-4.44, 4.57, 37.78], [-4.44, 1.88, 36.12], [-4.44, 5.34, 36.0], [-2.81, 4.79, 35.05], [-2.81, 2.64, 34.99], [-2.74, 5.33, 32.95], [-2.75, 2.1, 32.91], [-4.4, 2.66, 32.04], [-4.39, 4.58, 31.9], [-4.39, 1.91, 30.27], [-4.49, 5.38, 30.13], [-3.0, 4.88, 28.89], [-2.83, 2.71, 29.16], [-6.06, 0.15, 50.53], [-6.06, 2.17, 50.77], [-7.68, 2.65, 49.86], [-7.69, 4.56, 49.64], [-7.68, 1.88, 48.02], [-7.68, 5.35, 47.83], [-6.06, 4.78, 46.93], [-6.06, 2.62, 46.89], [-6.06, 5.33, 44.85], [-6.06, 2.1, 44.79], [-7.68, 2.65, 43.84], [-7.68, 4.57, 43.72], [-7.68, 1.88, 42.06], [-7.68, 5.34, 41.95], [-6.06, 4.79, 40.99], [-6.06, 2.64, 40.93], [-6.06, 5.33, 38.91], [-6.06, 2.1, 38.85], [-7.68, 2.65, 37.89], [-7.68, 4.57, 37.78], [-7.68, 1.88, 36.12], [-7.68, 5.34, 36.0], [-6.06, 4.79, 35.05], [-6.06, 2.64, 34.99], [-6.06, 5.32, 32.97], [-6.06, 2.1, 32.92], [-7.74, 2.63, 32.03], [-7.73, 4.54, 31.91], [-7.8, 1.84, 30.31], [-7.64, 5.33, 30.14], [-6.06, 4.81, 29.33], [-6.1, 2.76, 29.4]], "relaxed_positions_A": [[-0.4, 4.51, 6.83], [-4.91, 3.75, 8.08], [-0.74, 2.42, 8.62], [-3.8, 4.2, 9.18], [-2.75, 1.18, 9.77], [-1.28, 1.79, 10.01], [-3.71, 5.38, 10.29], [-0.32, 0.6, 10.52], [-1.31, 2.97, 11.12], [-3.18, 4.76, 11.67], [-2.26, 3.58, 12.28], [-3.2, 2.4, 12.84], [-1.33, 4.19, 13.44], [-0.35, 1.19, 14.01], [-3.74, 1.79, 14.24], [-1.31, 0.0, 14.54], [-2.78, 0.6, 14.76], [-3.77, 2.98, 15.33], [-0.76, 4.78, 15.93], [-4.7, 3.59, 16.5], [-0.76, 2.4, 17.07], [-3.77, 4.19, 17.66], [-2.78, 1.19, 18.23], [-1.31, 1.79, 18.46], [-3.74, 0.0, 18.76], [-0.35, 0.6, 18.98], [-1.33, 2.98, 19.55], [-3.2, 4.78, 20.15], [-2.26, 3.59, 20.72], [-3.2, 2.4, 21.29], [-1.33, 4.19, 21.88], [-0.35, 1.19, 22.45], [-3.74, 1.79, 22.68], [-1.32, 0.02, 22.95], [-2.8, 0.58, 23.16], [-3.82, 2.9, 23.88], [-0.73, 4.82, 24.32], [-4.9, 3.41, 24.99], [-1.07, 2.25, 24.97], [-4.21, 3.88, 26.41], [-2.41, 0.37, 26.32], [-1.36, 1.58, 26.41], [-3.61, 5.16, 27.24], [-9.65, 1.06, 27.0], [-1.76, 2.72, 27.43], [-5.28, 4.51, 6.83], [-0.03, 3.75, 8.08], [-5.61, 2.42, 8.62], [-8.67, 4.2, 9.18], [-7.62, 1.18, 9.77], [-6.15, 1.79, 10.01], [-8.59, 5.38, 10.29], [-5.19, 0.6, 10.52], [-6.19, 2.97, 11.12], [-8.05, 4.76, 11.67], [-7.13, 3.58, 12.28], [-8.07, 2.4, 12.84], [-6.2, 4.19, 13.44], [-5.22, 1.19, 14.01], [-8.62, 1.79, 14.24], [-6.18, 0.0, 14.54], [-7.66, 0.6, 14.76], [-8.64, 2.98, 15.33], [-5.64, 4.78, 15.93], [-9.57, 3.59, 16.5], [-5.64, 2.4, 17.07], [-8.64, 4.19, 17.66], [-7.66, 1.19, 18.23], [-6.18, 1.79, 18.46], [-8.62, 0.0, 18.76], [-5.22, 0.6, 18.98], [-6.2, 2.98, 19.55], [-8.07, 4.78, 20.15], [-7.14, 3.59, 20.72], [-8.07, 2.4, 21.29], [-6.2, 4.19, 21.88], [-5.22, 1.19, 22.45], [-8.62, 1.79, 22.68], [-6.17, 5.37, 22.99], [-7.65, 0.6, 23.2], [-8.63, 2.98, 23.79], [-5.64, 4.71, 24.37], [-0.02, 3.48, 24.82], [-5.92, 2.17, 25.3], [-9.2, 3.83, 26.29], [-7.27, 0.07, 26.59], [-6.27, 1.36, 26.68], [-8.73, 5.09, 27.21], [-4.78, 0.94, 27.26], [-7.08, 2.38, 27.63], [-9.3, 0.14, 50.54], [-9.3, 2.17, 50.78], [-1.17, 2.65, 49.87], [-1.18, 4.56, 49.65], [-1.17, 1.88, 48.03], [-1.17, 5.35, 47.84], [-9.3, 4.78, 46.93], [-9.3, 2.62, 46.9], [-9.3, 5.33, 44.86], [-9.3, 2.1, 44.8], [-1.17, 2.65, 43.85], [-1.17, 4.57, 43.73], [-1.17, 1.88, 42.07], [-1.17, 5.34, 41.96], [-9.3, 4.79, 41.0], [-9.3, 2.64, 40.94], [-9.3, 5.33, 38.92], [-9.3, 2.1, 38.86], [-1.17, 2.65, 37.9], [-1.17, 4.57, 37.79], [-1.17, 1.88, 36.13], [-1.17, 5.34, 36.01], [-9.3, 4.79, 35.06], [-9.3, 2.64, 35.0], [-9.36, 5.31, 32.95], [-9.35, 2.08, 32.95], [-1.14, 2.61, 31.89], [-1.18, 4.54, 31.63], [-1.1, 1.85, 30.1], [-1.16, 5.33, 29.84], [-9.12, 4.71, 28.88], [-9.2, 2.53, 28.87], [-2.8, 0.14, 50.54], [-2.8, 2.17, 50.78], [-4.42, 2.65, 49.87], [-4.42, 4.56, 49.65], [-4.42, 1.88, 48.03], [-4.42, 5.35, 47.84], [-2.8, 4.78, 46.93], [-2.8, 2.62, 46.9], [-2.8, 5.33, 44.86], [-2.8, 2.1, 44.8], [-4.42, 2.65, 43.85], [-4.42, 4.57, 43.73], [-4.42, 1.88, 42.07], [-4.42, 5.34, 41.96], [-2.8, 4.79, 41.0], [-2.8, 2.64, 40.94], [-2.8, 5.33, 38.92], [-2.8, 2.1, 38.86], [-4.42, 2.65, 37.9], [-4.42, 4.57, 37.79], [-4.42, 1.88, 36.13], [-4.42, 5.34, 36.01], [-2.8, 4.79, 35.06], [-2.8, 2.64, 35.0], [-2.73, 5.32, 32.95], [-2.74, 2.1, 32.91], [-4.39, 2.66, 32.04], [-4.38, 4.58, 31.9], [-4.38, 1.91, 30.27], [-4.49, 5.38, 30.13], [-2.99, 4.88, 28.88], [-2.82, 2.71, 29.16], [-6.05, 0.14, 50.54], [-6.05, 2.17, 50.78], [-7.67, 2.65, 49.87], [-7.67, 4.56, 49.65], [-7.67, 1.88, 48.03], [-7.67, 5.35, 47.84], [-6.05, 4.78, 46.93], [-6.05, 2.62, 46.9], [-6.05, 5.33, 44.86], [-6.05, 2.1, 44.8], [-7.67, 2.65, 43.85], [-7.67, 4.57, 43.73], [-7.67, 1.88, 42.07], [-7.67, 5.34, 41.96], [-6.05, 4.79, 41.0], [-6.05, 2.64, 40.94], [-6.05, 5.33, 38.92], [-6.05, 2.1, 38.86], [-7.67, 2.65, 37.9], [-7.67, 4.57, 37.79], [-7.67, 1.88, 36.13], [-7.67, 5.34, 36.01], [-6.05, 4.79, 35.06], [-6.05, 2.64, 35.0], [-6.06, 5.32, 32.97], [-6.05, 2.09, 32.92], [-7.73, 2.63, 32.03], [-7.72, 4.54, 31.91], [-7.78, 1.84, 30.31], [-7.63, 5.33, 30.14], [-6.05, 4.82, 29.31], [-6.09, 2.77, 29.4]], "largest_force_eV_per_A": 0.06}, "notes_on_the_results": {"warnings": ["Alone, the slab of SiO₂ has rearranged, moving an atom of O by 2.5 Å. Its bare levels are that slab's, and the work is measured against it.", "The method joins the film to the table's slab again only where under 0.5 J/m² of work is left, so this joined cell is the search's own, and may not be the lowest. A lower one would have a higher work, and could have another line-up and dipole.", "The comparison with measurements had each search's own bare slabs and joined cell, so it doesn't test a work that is found this way."]}, "run_times": ["structure search with the learned potential PET-MAD and D3 (186 atoms): 798 s on 16 vCPUs (AMD EPYC).", "r²SCAN+rVV10 potentials and edges of a bulk crystal in our DFT code, 2 runs (8 to 9 atoms): 4 to 8 s each on 16 vCPUs (AMD EPYC).", "HSE06 band edges of a bulk crystal in our DFT code, 2 runs (8 to 9 atoms): 16 to 22 s each on 16 vCPUs (AMD EPYC).", "r²SCAN+rVV10 relaxation of a slab in our DFT code, 7 runs (90 to 186 atoms): 48 to 390 s each on 16 vCPUs (AMD EPYC, Intel Xeon).", "r²SCAN+rVV10 single point of a slab in our DFT code, 7 runs (90 to 186 atoms): 21 to 162 s each on 16 vCPUs (AMD EPYC).", "r²SCAN+rVV10 single point of the table's slab in our DFT code (90 atoms): 20 s on 16 vCPUs (AMD EPYC).", "HSE06 band edges of SiO₂, at listed points and over the zone, in our DFT code (9 atoms): 8 s on 16 vCPUs (AMD EPYC).", "HSE06 band edges of InGaN₂, at listed points and over the zone, in our DFT code (8 atoms): 9 s on 16 vCPUs (AMD EPYC)."]}